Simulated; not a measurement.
{"property": "how strain changes a point defect's energies", "host": "wurtzite ZnO", "formula": "ZnO", "defect": "Ir on a site of Zn", "symbol": "Ir_Zn", "method": "Plane-wave PAW DFT, in a supercell of 300 sites with one k-point at Γ, Gaussian smearing of 0.01 eV and no symmetry, at 0 K and without vibrations, dispersion or spin–orbit coupling. Each charge starts from its own lowest site, structure and spin, which a search of many sites, rebonded shapes and random moves had found in r²SCAN and HSE06, without strain. HSE06 relaxed the atoms to 0.005 eV/Å without strain, and to 0.01 at each strain of the series. DD-r²SCAN and r²SCAN each moved the atoms again, without strain. Each method has its own lattice and elastic constants, and its cutoff's middle is 510 eV in HSE06, 570 eV in DD-r²SCAN and 570 eV in r²SCAN. DD-r²SCAN is a dielectric-dependent global hybrid on r²SCAN, whose 23.1% of exact exchange is the inverse of r²SCAN's optical permittivity. Each relaxed cell was searched for lower electronic states, with an open shell's net spin held. A strained one starts from the unstrained structure and magnetic order, so another form may come lower under strain. Dipoles come from the stress less the perfect supercell's, averaged over the defect's own symmetry. Charged formation energies have Kumagai and Oba's correction, with r²SCAN's static permittivity and its slope in the strain. Their dipoles take the band edge's own slope, in place of the program's estimated offset.", "known_error": "Against measurements, and as a share of their mean size, HSE06 missed the volumes of 12 dopants in Si, Ge, GaAs and diamond by 20% on average, the pressure shifts of 16 levels in Si, Ge, GaAs and InP by 19%, and the traceless dipoles of 6 defects in Si and diamond by 26%, with every clear sign right. Most of those levels' shifts are largely the band's own. No other host was checked, and so no oxide or nitride.", "definitions": "Strain and stress are positive in tension. The conventional cell's a lies along x and its b in the plane of x and y, and tensors are listed as xx, yy, zz, yz, xz and xy. The elastic dipole is minus the formation energy's slope in the strain, with the atoms' chemical potentials fixed. The relaxation volume is that energy's slope in the pressure, where 1 Å³ is 6.24 meV/GPa. It's the crystal's change of volume at a fixed number of sites. An atom's listed neighbours are only its nearest, and may leave out bonds that are over about a tenth longer. A charged defect's values depend on where its electrons go, and have the Fermi level tied to the valence band's top unless they name the conduction band. Where a strain splits either edge, dipoles and slopes take its mean, while the series takes the highest valence state and the lowest conduction one. Under biaxial strain the crystal is a film on the named plane with a free face, and under uniaxial stress a bar along the named direction with free sides, both by linear elasticity. Slopes are for the printed orientation under each equivalent plane or direction. The series takes at each sign the one that lowers the energy most, as if the defect could turn. Each charge is oriented and turned by itself, so the difference of two charges' printed slopes needn't be a level's. The values hold only for the printed form and its copies under the host's symmetry. Any form on an unlike site or along an unlike bond (basal instead of along c, or the reverse) wasn't strained, though it can lie close in energy and have slopes of the other sign.", "notes": ["By the search it can also take the charge 0, at which it wasn't strained."], "host_crystal": {"space_group": "P6_3mc", "a_b_c_Å": {"HSE06": [3.249, 3.249, 5.221], "DD-r²SCAN": [3.226, 3.226, 5.176], "r²SCAN": [3.236, 3.236, 5.211]}, "volume_per_atom_Å3": {"HSE06": 11.94, "DD-r²SCAN": 11.66, "r²SCAN": 11.81}, "bulk_modulus_GPa": {"HSE06": 145, "DD-r²SCAN": 158, "r²SCAN": 150}, "elastic_constants_in_HSE06_GPa": {"C11": 213, "C12": 121, "C13": 105, "C33": 219, "C44": 43, "C66": 46}, "band_gap_eV": {"HSE06": 2.52, "DD-r²SCAN": 3.41, "r²SCAN": 1.26}, "gap_under_pressure_meV_per_GPa": {"HSE06": 16.1, "DD-r²SCAN": 15.4, "r²SCAN": 10.3}, "dipole_to_add_per_unit_charge_for_the_conduction_band_in_HSE06_eV": [1.6, 1.6, 3.6, 0.0, 0.0, 0.0]}, "states": [{"charge": 3, "net_spin_μB": 0, "structure_in_HSE06": {"point_group_within_0.1_Å": "3m", "in_words": "One Ir has 3 O at 1.84 Å and 2 O at 2.05 Å, and lies 0.31 Å from a site of Zn, which in the perfect crystal has 4 neighbours at a mean 1.98 Å. The host's other largest moves are O by 0.87 Å and Zn by 0.48 Å.", "nearest_atoms_Å": ["Ir 0.00 0.00 0.00", "O 1.59 0.92 -0.17", "O -1.59 0.92 -0.17", "O 0.00 -1.83 -0.17", "O 0.00 0.00 2.05", "O 0.00 0.00 -2.05", "Zn 0.00 0.00 -5.39"]}, "Bader_charges_and_volumes_in_HSE06": "Ir +1.97 e and 13.2 Å³; the perfect host's O -1.31 e and 13.4 Å³; the perfect host's Zn +1.31 e and 10.4 Å³", "elastic_dipole_eV": {"HSE06": [18.6, 18.6, 11.8, 0.0, 0.0, 0.0], "DD-r²SCAN": [19.2, 19.2, 11.9, 0.0, 0.0, 0.0], "r²SCAN": [18.7, 18.7, 12.8, 0.0, 0.0, 0.0]}, "relaxation_volume_Å3": {"HSE06": 17.9, "DD-r²SCAN": 16.8, "r²SCAN": 17.8}, "relaxation_volume_with_the_Fermi_level_at_the_conduction_band_Å3": {"HSE06": 25.6, "DD-r²SCAN": 24.2, "r²SCAN": 22.7}, "slopes_of_the_formation_energy": {"meV_per_%_of_biaxial_strain": {"(0 0 1)": {"HSE06": -258, "DD-r²SCAN": -261, "r²SCAN": -245}}, "meV_per_%_of_strain_under_uniaxial_stress": {"[1 0 0], [1 1 0], [0 1 0]": {"HSE06": -73, "DD-r²SCAN": -71, "r²SCAN": -65}}}}, {"charge": 2, "net_spin_μB": 1, "structure_in_HSE06": {"point_group_within_0.04_Å": "m", "in_words": "One Ir has 5 O at 1.93 to 2.08 Å, and lies 0.34 Å from a site of Zn, which in the perfect crystal has 4 neighbours at a mean 1.98 Å. The host's other largest moves are O by 0.86 Å and Zn by 0.46 Å. The largest moments, in μB, are 0.64 on Ir, 0.10 on O and 0.10 on O.", "nearest_atoms_Å": ["Ir 0.00 0.00 0.00", "O 1.66 -0.96 -0.21", "O -0.23 1.92 -0.20", "O -1.77 -0.76 -0.20", "O -0.06 0.03 2.08", "O -0.04 0.02 -2.06", "Zn -0.10 0.05 -5.36"]}, "Bader_charges_and_volumes_in_HSE06": "Ir +1.69 e and 14.6 Å³", "elastic_dipole_eV": {"HSE06": [13.9, 11.0, 6.6, 0.1, -0.1, -2.4], "DD-r²SCAN": [14.6, 11.7, 6.5, 0.1, -0.1, -2.5], "r²SCAN": [14.5, 11.6, 7.3, 0.1, -0.1, -2.4]}, "relaxation_volume_Å3": {"HSE06": 11.5, "DD-r²SCAN": 10.9, "r²SCAN": 11.8}, "relaxation_volume_with_the_Fermi_level_at_the_conduction_band_Å3": {"HSE06": 16.6, "DD-r²SCAN": 15.9, "r²SCAN": 15.1}, "slopes_of_the_formation_energy": {"meV_per_%_of_biaxial_strain": {"(0 0 1)": {"HSE06": -186, "DD-r²SCAN": -196, "r²SCAN": -187}}, "meV_per_%_of_strain_under_uniaxial_stress": {"[1 0 0], [0 1 0]": {"HSE06": -73, "DD-r²SCAN": -75, "r²SCAN": -70}, "[1 1 0]": {"HSE06": -12, "DD-r²SCAN": -11, "r²SCAN": -8}}}}, {"charge": 1, "net_spin_μB": 2, "structure_in_HSE06": {"point_group_within_0.04_Å": "m", "in_words": "One Ir has 5 O at 2.02 to 2.16 Å, and lies 0.33 Å from a site of Zn, which in the perfect crystal has 4 neighbours at a mean 1.98 Å. The host's other largest moves are O by 0.85 Å and Zn by 0.43 Å. The largest moments, in μB, are 1.42 on Ir, 0.18 on O, 0.13 on O and 0.13 on O.", "nearest_atoms_Å": ["Ir 0.00 0.00 0.00", "O 0.21 1.99 -0.26", "O -1.62 -1.18 -0.26", "O 0.08 -0.04 2.10", "O 0.07 -0.04 -2.10", "O 1.86 -1.07 -0.25", "Zn 0.12 -0.07 -5.35"]}, "Bader_charges_and_volumes_in_HSE06": "Ir +1.38 e and 16.4 Å³", "elastic_dipole_eV": {"HSE06": [9.7, 11.5, 4.2, 0.0, 0.0, 1.6], "DD-r²SCAN": [10.1, 12.3, 3.9, 0.0, 0.0, 1.9], "r²SCAN": [9.7, 12.0, 4.4, 0.0, 0.0, 2.0]}, "relaxation_volume_Å3": {"HSE06": 9.2, "DD-r²SCAN": 8.7, "r²SCAN": 9.2}, "relaxation_volume_with_the_Fermi_level_at_the_conduction_band_Å3": {"HSE06": 11.8, "DD-r²SCAN": 11.2, "r²SCAN": 10.9}, "slopes_of_the_formation_energy": {"meV_per_%_of_biaxial_strain": {"(0 0 1)": {"HSE06": -171, "DD-r²SCAN": -185, "r²SCAN": -172}}, "meV_per_%_of_strain_under_uniaxial_stress": {"[1 0 0], [0 1 0]": {"HSE06": -35, "DD-r²SCAN": -34, "r²SCAN": -28}, "[1 1 0]": {"HSE06": -74, "DD-r²SCAN": -83, "r²SCAN": -80}}}}], "levels": [{"transition": "(+3/+2)", "notes": ["In r²SCAN it lies outside the gap."], "above_the_valence_band_eV": {"HSE06": 0.7, "DD-r²SCAN": 0.89, "r²SCAN": -0.09}, "growth_of_its_distance_from_the_valence_band_meV_per_GPa": {"HSE06": -40, "DD-r²SCAN": -37, "r²SCAN": -37}, "growth_of_its_distance_from_the_conduction_band_meV_per_GPa": {"HSE06": 56, "DD-r²SCAN": 52, "r²SCAN": 48}}, {"transition": "(+2/+1)", "above_the_valence_band_eV": {"HSE06": 1.5, "DD-r²SCAN": 1.77, "r²SCAN": 0.7}, "growth_of_its_distance_from_the_valence_band_meV_per_GPa": {"HSE06": -14, "DD-r²SCAN": -14, "r²SCAN": -16}, "growth_of_its_distance_from_the_conduction_band_meV_per_GPa": {"HSE06": 30, "DD-r²SCAN": 29, "r²SCAN": 26}}], "agreement_of_the_methods": "Each of the defect's volumes and slopes has 3 methods. Of the 18 that aren't close to zero, they agree on every sign, and their range is a median 9% of the largest size. They agree on the order of the charges' volumes.", "series_in_HSE06": {"hydrostatic_pressure": {"volume_change_%": [-1.5, 0.0, 1.5], "pressure_GPa": [2.25, 0.0, -2.1], "band_gap_eV": [2.559, 2.524, 2.489], "charge_+3": {"change_in_formation_energy_meV": [238, 0, -239], "the_same_at_the_conduction_band_meV": [342, 0, -344], "mean_distance_from_Ir_to_its_5_nearest_O_Å": [1.921, 1.924, 1.927]}, "charge_+2": {"change_in_formation_energy_meV": [154, 0, -154], "the_same_at_the_conduction_band_meV": [224, 0, -224], "mean_distance_from_Ir_to_its_5_nearest_O_Å": [1.986, 1.99, 1.994]}, "charge_+1": {"change_in_formation_energy_meV": [124, 0, -125], "the_same_at_the_conduction_band_meV": [159, 0, -160], "mean_distance_from_Ir_to_its_5_nearest_O_Å": [2.072, 2.077, 2.083]}, "(+3/+2)_above_the_valence_band_eV": [0.616, 0.7, 0.785], "(+2/+1)_above_the_valence_band_eV": [1.473, 1.502, 1.531]}, "biaxial_strain_on_(0 0 1)": {"strain_%": [-2.0, -1.0, 0.0, 1.0, 2.0], "stress_GPa": [-4.88, -2.39, 0.0, 2.27, 4.43], "volume_change_per_unit_strain": 1.04, "band_gap_eV": [2.508, 2.519, 2.524, 2.523, 2.516], "rise_of_the_valence_top_beyond_its_mean_slope_meV": [2, 1, 0, 1, 3], "charge_+3": {"change_in_formation_energy_meV": [484, 250, 0, -267, -551], "the_same_at_the_conduction_band_meV": [435, 235, 0, -271, -575], "mean_distance_from_Ir_to_its_5_nearest_O_Å": [1.92, 1.922, 1.924, 1.926, 1.927]}, "charge_+2": {"change_in_formation_energy_meV": [360, 183, 0, -188, -380], "the_same_at_the_conduction_band_meV": [327, 173, 0, -190, -396], "mean_distance_from_Ir_to_its_5_nearest_O_Å": [1.984, 1.987, 1.99, 1.993, 1.995]}, "charge_+1": {"change_in_formation_energy_meV": [342, 171, 0, -170, -336], "the_same_at_the_conduction_band_meV": [326, 166, 0, -171, -344], "mean_distance_from_Ir_to_its_5_nearest_O_Å": [2.068, 2.073, 2.077, 2.082, 2.086]}, "(+3/+2)_above_the_valence_band_eV": [0.576, 0.633, 0.7, 0.779, 0.871], "(+2/+1)_above_the_valence_band_eV": [1.485, 1.49, 1.502, 1.521, 1.546]}, "uniaxial_stress_along_[1 0 0]_unless_another_is_named": {"strain_%": [-1.0, 0.0, 1.0], "stress_GPa": [-1.33, 0.0, 1.3], "volume_change_per_unit_strain": 0.29, "band_gap_eV": [2.506, 2.524, 2.507], "rise_of_the_valence_top_beyond_its_mean_slope_meV": [17, 0, 16], "charge_+3": {"change_in_formation_energy_meV": [121, 0, -26], "the_same_at_the_conduction_band_meV": [67, 0, -77], "mean_distance_from_Ir_to_its_5_nearest_O_Å": [1.923, 1.924, 1.925]}, "charge_+2": {"direction": ["[1 1 0]", null, "[1 0 0]"], "change_in_formation_energy_meV": [44, 0, -46], "the_same_at_the_conduction_band_meV": [8, 0, -80], "mean_distance_from_Ir_to_its_5_nearest_O_Å": [1.989, 1.99, 1.991]}, "charge_+1": {"direction": ["[1 0 0]", null, "[1 1 0]"], "change_in_formation_energy_meV": [50, 0, -59], "the_same_at_the_conduction_band_meV": [32, 0, -76], "mean_distance_from_Ir_to_its_5_nearest_O_Å": [2.076, 2.077, 2.078]}, "(+3/+2)_above_the_valence_band_eV": [0.623, 0.7, 0.68], "(+2/+1)_above_the_valence_band_eV": [1.508, 1.502, 1.489]}}, "run_times": ["HSE06 relaxation and search for lower states of the perfect supercell, in the DFT code (300 atoms): 42 s on one H200.", "HSE06 relaxation and search for lower states, in the DFT code, 3 runs (300 atoms): 63 to 70 s each on one H100.", "HSE06 relaxations and searches for lower states under strain of the perfect supercell, in the DFT code, 4 runs (300 atoms): 83 to 149 s each on one H200.", "HSE06 relaxations and searches for lower states under strain, in the DFT code, 3 runs (300 atoms): 422 to 558 s each on one H100.", "DD-r²SCAN relaxation and search for lower states of the perfect supercell, in the DFT code (300 atoms): 66 s on one H200.", "DD-r²SCAN relaxation and search for lower states, in the DFT code, 3 runs (300 atoms): 100 to 122 s each on one H100.", "r²SCAN relaxation and search for lower states of the perfect supercell, in the DFT code (300 atoms): 86 s on 32 vCPUs (AMD EPYC).", "r²SCAN relaxation and search for lower states, in the DFT code, 3 runs (300 atoms): 355 to 443 s each on 32 vCPUs (AMD EPYC, Intel Xeon)."]}